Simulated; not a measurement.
{"formula": "K2AtBr5", "space_group": "P-1", "property": "band gap", "method": {"name": "HSE06, without phonons or spin–orbit coupling, but for the values that name the coupling", "program": "dft", "known_error": "We have no test against measurement on compounds of Po or At, and in our tests on 56 of Tl, Pb or Bi, HSE06 without spin–orbit coupling missed the measured gap by 0.5 eV on average, and was usually too wide."}, "notes": ["HSE06's band edges were sought on its k-mesh, at points where the ground state's bands lie at or near their edges, and where its own levels pointed to a narrower gap. So a place that symmetry doesn't fix is usually taken from those bands, and is only rough.", "The change that spin–orbit coupling makes to the gap is from HSE06 made self-consistent with it.", "In our tests on 16 gaps under 4 eV, HSE06 with the coupling was 0.2 eV narrower than measured on average, and it can be 1 eV narrower in an ionic crystal.", "Coordinates of k are in the reciprocal axes of the conventional cell.", "The remaining notes are on the crystal's structure and ground state.", "Nearly all the compounds of At from which the hull is built are copies of like elements' compounds, so a missing competing phase is likelier than usual.", "Spin–orbit coupling, left out unless a result names it, is strong in At. In our r²SCAN tests it raised four astatides' formation energies by 0.2 eV per At atom, lowered KAtF₄'s by as much, and narrowed the astatides' gaps by up to 0.9 eV."], "structure": {"cell": {"a": 6.144, "b": 6.3, "c": 8.887, "alpha": 110.25, "beta": 98.17, "gamma": 106.51}, "sites": [["K", "2i", 0.3671, 0.6461, 0.2648], ["At", "1a", 0, 0, 0], ["Br", "1g", 0, 0.5, 0.5], ["Br", "2i", 0.1485, 0.3144, 0.8487], ["Br", "2i", 0.4301, 0.7679, 0.6713]], "relaxed_in": "r²SCAN+rVV10", "starting_structure": "a guess, made by putting other elements into another crystal's structure, with its cell estimated from like compounds, by learned potentials and a fit to DFT's volumes"}, "values": {"band_gap_eV": 2.47, "gap_type": "indirect, but nearly direct", "valence_top_at": "near k = (0.23, −0.37, 0.49)", "conduction_bottom_at": "near k = (0.29, 0.05, −0.12)", "least_direct_gap_eV": 2.48, "least_direct_gap_at": "near k = (0.19, 0.03, 0.09)", "band_gap_with_spin_orbit_eV": 1.94, "gap_type_with_spin_orbit": "indirect", "least_direct_gap_with_spin_orbit_eV": 1.99}, "ground_state": {"method": "r²SCAN+rVV10", "program": "dft", "energy_above_hull_meV_per_atom": 79, "band_gap_eV": 1.83, "band_gap_with_spin_orbit_eV": 1.33, "magnetic_order": "none"}, "run_times": {"this_property": ["HSE06 single point with band energies, 2 runs (8 atoms): 12 s (40 k-points, bands at 8 k-points) and 15 s (18 k-points, bands at 5 k-points) on 16 vCPUs.", "HSE06+SOC single point with band energies (8 atoms, 18 k-points, bands at 5 k-points): 17 min on 16 vCPUs (Intel Xeon).", "Together these used 4.8 vCPU-hours."]}}